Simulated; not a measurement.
{"formula": "BaAg2Si2", "space_group": "P4/nmm", "property": "plasma frequency and Fermi velocity", "method": {"name": "r²SCAN", "program": "The DFT code and BoltzTraP2 26.3.1", "known_error": "In our tests on 28 metals, its plasma frequencies missed the measured ones by 13% in the median and were mostly too high, most of all in the magnets Fe and FeSn, at 1.7 and 2.6 times the measured."}, "notes": ["BoltzTraP2 interpolated the bands from 594 irreducible k-points. The sums over the Fermi surface are at 300 K, without spin–orbit coupling. The plasma frequency is Drude's, unscreened. All electrons are taken to have one mean free path λ, which isn't calculated. Correlations that make electrons heavier are left out."], "caution": "The crystal's structure or ground state is in some doubt; see the notes after the results.", "structure": {"origin_choice": 2, "cell": {"a": 4.512, "c": 10.784}, "sites": [["Ba", "2c", 0.25, 0.25, 0.2509], ["Ag", "2a", 0.75, 0.25, 0], ["Ag", "2c", 0.25, 0.25, 0.6247], ["Si", "2b", 0.75, 0.25, 0.5], ["Si", "2c", 0.25, 0.25, 0.8741]], "relaxed_in": "r²SCAN", "starting_structure": "a guess, made by putting other elements into a structure that a learned potential had relaxed, and scaling its cell"}, "values": {"plasma_frequency_eV": 4.93, "rms_fermi_velocity_1e5_m_per_s": 6.87, "resistivity_times_mean_free_path_1e-16_ohm_m2": 14.4, "lowest_plasma_frequency_eV": 3.58, "highest_plasma_frequency_eV": 5.48, "resistivity_times_mean_free_path_along_best_axis_1e-16_ohm_m2": 11.7, "resistivity_times_mean_free_path_along_worst_axis_1e-16_ohm_m2": 27.0}, "ground_state": {"method": "r²SCAN", "program": "dft", "energy_above_hull_meV_per_atom": 154, "magnetic_order": "none"}, "notes_on_the_results": {"notes": ["The plasma frequency is 5.48 eV in the ab plane and 3.58 along c, with a root mean square of 4.93. On their own k-mesh, these sums have 0.43 states per eV and atom at the Fermi level.", "The resistivity times λ is 11.7 × 10⁻¹⁶ Ω m² in the ab plane and 27.0 along c, with a harmonic mean of 14.4.", "The remaining notes are on the crystal's structure and ground state.", "Another structure of this formula, one built by analogy with a form of BaAg₂Ge₂, in space group I4/mmm, lies 112 meV per atom below the crystal."]}, "run_times": {"this_property": ["r²SCAN single point with band energies (10 atoms, 196 k-points, bands at 42 k-points): 21 s on 4 vCPUs (Intel Xeon).", "r²SCAN single point with band energies, 6 runs (10 atoms, 196 k-points): from 5 s (bands at 234 k-points) to 17 s (bands at 320 k-points) on 16 vCPUs, summing to 75 s.", "BoltzTraP2, band interpolation and Boltzmann transport, 4 runs (10 atoms, 5 bands): from 4 s (42 irreducible k-points) to 9 s (594 irreducible k-points) on 4 vCPUs (AMD EPYC), summing to 22 s.", "Together these used 23 vCPU-minutes."]}}